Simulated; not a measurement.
{"film": "amorphous In–Ga oxide (In:Ga = 2:1)", "defect": "an oxygen vacancy", "series": "Oxygen vacancies in amorphous In–Ga oxide (In:Ga = 2:1), from site to site", "method": "Plane-wave PAW DFT in our DFT code, at the one k-point (¼, ¼, ¼) and at the film's own fixed lattice. r²SCAN found the structures, with the middle of a smooth cutoff at 330 eV in the searches and then at 540 eV. HSE06, DD-PBE0 and HISS are single points at those structures, at 510 eV. DD-PBE0 has 1/ε∞ = 0.259 of exact exchange, by the film's calculated ε∞, and HISS is a double range-separated hybrid. An even number of electrons was relaxed without spin, and then tested for a lower magnetic state in r²SCAN, but in the hybrids only at saddles with a narrow gap. \"HSE06, relaxed\" is no single point, but has each structure converged again in HSE06. At each charge DFT relaxed starting structures about the site, and for a full shell that stayed there a learned potential proposed more. The lowest form at the site was taken, which needn't be the lowest in the cell. Where hops were searched, it then settled, step by step, into any lower minimum that it reaches with its electrons kept, either over less than 0.2 eV or, if that minimum is no hop away, by a way no higher than its lowest hop. Values are for the settled form unless they say otherwise. A vacancy lies at that O site of the perfect film which is left over when all O are matched to those by the least movement, so it can move while trapped electrons stay on some of the same metals. An ionised one often settles at another site, and its main level then includes that move. Annealing, which wasn't done, would let an ionised one find lower sites and the glass close up further about it, and so raise its levels. A hop moves an O or H by over 1.5 Å to another site, or changes what an H is bonded to. It keeps any trapped electrons at every minimum and saddle on its way, and in r²SCAN has a barrier back of at least 0.15 eV. Its barrier is r²SCAN's highest saddle over the start, with no zero-point energy or correction for images. Where it has several, those within 0.1 eV of that one were tested too, and some lower ones, as where its prefactor is large. Its rate adds the waiting time over any of them that lengthens the wait by a quarter or more in some method. An untested one may still be the slowest. A rate is along that one way, and counts no time in any minimum but the start. A hop's end may fall further. A single hop may be undone, so these aren't the activation energies of diffusion. Climbing-image nudged elastic bands (NEBs) ran towards the likeliest neighbouring minima. A saddle was sought at each hump, and any that converged was relaxed down both sides, until saddles, or NEBs with no hump, joined the two ends, or a few rounds had run. The lowest hops found are given, with each sort of end in turn. Rates are from harmonic transition-state theory with quantum modes and no thermal expansion, times Skodje and Truhlar's tunnelling factor for a parabolic barrier. A prefactor is one saddle's rate divided by exp(−barrier/kT), so it includes the zero-point energy, which the barrier leaves out. Every method's rate has r²SCAN's prefactor, in which any other mode within 15 cm⁻¹ of zero counts as 15. The modes are the whole cell's, at the lower cutoff. Structures and charges are r²SCAN's. In, Ga and Zn count as bonded to O within 2.65, 2.35 and 2.5 Å, and to H within 2.45, 2.2 and 2.25. A bond to O is broken or made if it passes that by 0.15 Å on both sides. Coordinates are in Å from the O, the vacant site, the H or the middle of two H.", "film's_making": "The film is modelled by 8 cubic, periodic and stoichiometric cells of 180 atoms, with no surface and no hydrogen of their own. A learned potential cooled each from a melt, at 10 K/ps from 1,900 to 700 K, at no pressure. r²SCAN relaxed the cells to zero pressure, though a cube keeps a shear stress of about 1 GPa, and aged them: it put a vacancy (neutral, and +2) or a proton at each O, or a hydride beside each metal atom, relaxed, undid that and relaxed again, and kept any form that was over 0.04 eV lower with no O–O or metal–metal bond. A wider search can still find lower ones. A sputtered or ALD film isn't made so, and its structure may differ.", "known_errors": "At 34 sites r²SCAN's search was repeated with twice the effort and another seed. Of their 50 lowest barriers, 37 stayed within 0.05 eV. The rest moved by a median of 24%, and three several-fold, mostly as the defect began in another form. At the full cutoff and with opposite finite differences, 12 hops' r²SCAN prefactors moved by 0.08 of a decade (root mean square; 20%), but the harmonic approximation itself wasn't tested. Converged again in cells eight times as large, in r²SCAN at the lower cutoff, 61 barriers moved by 0.10 eV (root mean square; 12% of their mean), and most where the defect rearranges the film widely. Nine more had saddles whose filled level lay over r²SCAN's conduction edge or within 0.3 eV of it, and at least four of those ionised. Even with their electrons kept at the defect, the nine fell by 25% on average (17% in HSE06 at those structures), and two by over 75%. At the same structures, 31 r²SCAN barriers differed in VASP by 0.05 eV (root mean square; 6%). Against the RPA at the same structures, 36 barriers of defects with H were on average 12% lower in r²SCAN, and 7 to 8% in HSE06 and DD-PBE0, while HISS's scattered by 12%. For 24 of bare vacancies, the root mean square difference was 5% in HSE06 and DD-PBE0, 10% in r²SCAN and 14% in HISS. ", "lab_check": "We found no measured barrier or rate that is known to be this defect's, so these values are unchecked. Models of films' anneals and transistors' drift that were built on like calculations have missed their tests against measurements.", "cell": {"atoms": "In48 Ga24 O108", "side_Å": 13.11, "film's_density_g/cm³": 6.44}, "site": "cell 8, site 99 (In2Ga2), an O that was chosen at random, apart from its cell's others", "charges": [{"charge": "+2", "start": {"vacant_O_site_in_the_perfect_film": {"its_metals_(and_how_many_O_each_has)": "Ga at 1.85 Å (4 O), In at 2.17 Å (6 O), In at 2.18 Å (6 O), Ga at 2.23 Å (5 O)", "Bader_charge_e": -1.32, "electron's_potential_energy_over_the_mean_at_O_eV": -0.34}}, "search": "12 relaxations at neighbouring places, 26 NEBs and 26 saddles", "hops": [{"hop": "the vacancy moves", "saddles_on_the_way": 2, "film's_change": {"furthest_move": "O by 1.74 Å", "move_over_0.5_Å": "6 O", "bonds_broken": "5 In–O", "bonds_made": "5 In–O and 1 Ga–O"}, "saddle": {"its_unstable_mode_moves_most": "O", "moving_O's_metals": "Ga at 1.82 Å (4 O), In at 2.15 Å (5 O), In at 2.54 Å (5 O)", "atoms_within_3.5_Å_of_the_moving_O_xyz": "O 0.00 0.00 0.00; Ga 1.69 0.66 -0.10; In -0.96 0.15 -1.91; In 0.33 -0.37 2.49; O 1.70 1.11 1.75; In -0.56 -2.69 -0.80; O 0.38 -1.54 -2.40; O -2.25 -1.44 -1.15; O 3.04 -0.31 -0.82; O 2.07 2.06 -1.28; O -2.35 2.21 -0.68; In -0.70 3.31 -0.20; O 0.80 -2.38 2.37; O 1.58 -3.09 -0.33", "imaginary_wavenumber_cm⁻¹": 91}, "end": {"metals_about_the_emptied_site": "In2Ga"}, "end_over_the_start_eV": {"r²SCAN": -0.17, "HSE06": -0.29, "DD-PBE0": -0.31, "HISS": -0.44}, "barrier_eV": {"r²SCAN": 0.54, "HSE06": 0.58, "DD-PBE0": 0.58, "HISS": 0.63, "HSE06, relaxed": 0.56}, "barrier's_range_across_methods": {"eV": 0.09, "percent_of_their_mean": 16}, "zero-point_change_eV": -0.01, "rates": {"100 °C": {"prefactor_THz": 12.0, "log10_of_the_rate_per_second": {"r²SCAN": 5.8, "HSE06": 5.3, "DD-PBE0": 5.2, "HISS": 4.6, "HSE06, relaxed": 5.5}, "range_in_decades": 1.2}, "250 °C": {"prefactor_THz": 13.0, "log10_of_the_rate_per_second": {"r²SCAN": 7.9, "HSE06": 7.5, "DD-PBE0": 7.5, "HISS": 7.0, "HSE06, relaxed": 7.7}, "range_in_decades": 0.9}, "400 °C": {"prefactor_THz": 13.0, "log10_of_the_rate_per_second": {"r²SCAN": 9.1, "HSE06": 8.8, "DD-PBE0": 8.7, "HISS": 8.4, "HSE06, relaxed": 8.9}, "range_in_decades": 0.7}}, "notes": ["At the end, relaxing in HSE06 led to another structure, with a move of 0.7 Å, so that has no value."]}, {"hop": "the vacancy moves", "saddles_on_the_way": 1, "film's_change": {"furthest_move": "O by 2.01 Å", "move_over_0.5_Å": "7 O, 2 In and 1 Ga", "bonds_broken": "7 In–O and 2 Ga–O", "bonds_made": "8 In–O and 2 Ga–O"}, "saddle": {"its_unstable_mode_moves_most": "O", "moving_O's_metals": "In at 2.02 Å (5 O), In at 2.03 Å (5 O)", "atoms_within_3.5_Å_of_the_moving_O_xyz": "O 0.00 0.00 0.00; In 0.51 1.92 0.33; In 0.09 -1.26 -1.59; Ga 2.44 -0.80 0.42; O 1.39 -2.23 0.95; O 2.75 0.74 -0.61; O 0.05 1.48 2.51; O -1.16 -2.76 -0.66; O 0.85 2.47 -1.62; O -3.19 -0.17 -0.43; O 1.28 -0.16 -2.97; In -2.35 0.68 -2.25; In -2.70 -1.95 0.76; O 2.56 -0.21 2.26; O -1.62 -1.17 -2.79; Ga -1.47 0.47 3.09"}, "end": {"metals_about_the_emptied_site": "In4"}, "end_over_the_start_eV": {"r²SCAN": -0.78, "HSE06": -0.87, "DD-PBE0": -0.88, "HISS": -1.01, "HSE06, relaxed": -0.88}, "barrier_eV": {"r²SCAN": 0.68, "HSE06": 0.64, "DD-PBE0": 0.65, "HISS": 0.66, "HSE06, relaxed": 0.62}, "barrier's_range_across_methods": {"eV": 0.06, "percent_of_their_mean": 9}, "notes": ["It has no rates, as the start or the saddle has another imaginary mode, or the saddle none."]}, {"hop": "the vacancy moves", "saddles_on_the_way": 1, "film's_change": {"furthest_move": "O by 1.57 Å", "move_over_0.5_Å": "8 O, 1 Ga and 1 In", "bonds_broken": "4 In–O and 2 Ga–O", "bonds_made": "7 In–O and 2 Ga–O"}, "saddle": {"its_unstable_mode_moves_most": "Ga", "moving_O's_metals": "Ga at 1.85 Å (4 O), Ga at 1.89 Å (5 O), In at 2.17 Å (7 O)", "atoms_within_3.5_Å_of_the_moving_O_xyz": "O 0.00 0.00 0.00; Ga 0.14 1.50 1.08; Ga -1.03 0.48 -1.51; In 1.47 -1.27 -0.95; O 0.47 -2.52 0.74; O -2.12 1.61 -0.39; O 0.46 -0.32 -2.65; Ga -0.86 -2.12 1.80; O 1.55 0.95 2.32; O -1.27 1.38 2.28; O 0.41 3.00 0.10; O -2.10 -1.04 -1.96; O 2.47 1.02 -1.63; O 3.03 -1.47 0.53", "imaginary_wavenumber_cm⁻¹": 38}, "end": {"metals_about_the_emptied_site": "In3Ga"}, "end_over_the_start_eV": {"r²SCAN": 0.38, "HSE06": 0.26, "DD-PBE0": 0.26, "HISS": 0.13, "HSE06, relaxed": 0.26}, "barrier_eV": {"r²SCAN": 0.69, "HSE06": 0.7, "DD-PBE0": 0.7, "HISS": 0.69, "HSE06, relaxed": 0.71}, "barrier's_range_across_methods": {"eV": 0.02, "percent_of_their_mean": 3}, "zero-point_change_eV": 0.0, "rates": {"100 °C": {"prefactor_THz": 2.7, "log10_of_the_rate_per_second": {"r²SCAN": 3.1, "HSE06": 3.0, "DD-PBE0": 3.0, "HISS": 3.2, "HSE06, relaxed": 2.9}, "range_in_decades": 0.2}, "250 °C": {"prefactor_THz": 3.1, "log10_of_the_rate_per_second": {"r²SCAN": 5.8, "HSE06": 5.7, "DD-PBE0": 5.8, "HISS": 5.9, "HSE06, relaxed": 5.7}, "range_in_decades": 0.2}, "400 °C": {"prefactor_THz": 3.2, "log10_of_the_rate_per_second": {"r²SCAN": 7.3, "HSE06": 7.3, "DD-PBE0": 7.3, "HISS": 7.4, "HSE06, relaxed": 7.2}, "range_in_decades": 0.1}}}]}, {"charge": "0", "start": {"vacant_O_site_in_the_perfect_film": {"its_metals_(and_how_many_O_each_has)": "Ga at 1.85 Å (4 O), In at 2.17 Å (6 O), In at 2.18 Å (6 O), Ga at 2.23 Å (5 O)", "Bader_charge_e": -1.32, "electron's_potential_energy_over_the_mean_at_O_eV": -0.34}, "trapped_electrons": {"of_the_highest_filled_level": "Ga with 3 O has 15% (and gains 0.58 e), In with 4 O has 14% (and gains 0.58 e), In with 5 O has 5% (and gains 0.19 e)", "closest_of_those_metals": "Ga–In at 2.68 Å, against 3.23 in the perfect film"}}, "search": "13 relaxations at neighbouring places, 26 NEBs and 23 saddles", "ionising": "It can give electrons to the conduction band. In r²SCAN the lowest such way found has its top 0.58 eV over the start. That is only an upper bound, and has no rate, since the band lies well over its true edge at this k-point. That way is lower than any hop that was found at this charge, so in r²SCAN it would probably ionise first.", "hops": [{"hop": "the vacancy moves", "saddles_on_the_way": 2, "film's_change": {"furthest_move": "O by 2.97 Å", "move_over_0.5_Å": "6 O, 1 Ga and 1 In", "bonds_broken": "4 In–O and 2 Ga–O", "bonds_made": "5 In–O and 2 Ga–O"}, "saddle": {"its_unstable_mode_moves_most": "O", "moving_O's_metals": "Ga at 1.83 Å (3 O), In at 2.20 Å (6 O), Ga at 2.32 Å (5 O)", "atoms_within_3.5_Å_of_the_moving_O_xyz": "O 0.00 0.00 0.00; Ga -0.78 0.19 1.64; In -1.80 -0.60 -1.12; Ga 0.02 1.94 -1.27; O -0.53 0.61 -2.45; O -0.69 -2.38 -0.93; O 1.68 2.00 -0.50; In 1.30 -2.37 -0.48; O -1.19 -1.54 2.13; O 1.91 -1.17 -2.14; O -1.17 3.11 -0.44; O 0.20 0.46 3.31; In 3.09 0.63 -1.33; In -1.86 2.53 1.44", "imaginary_wavenumber_cm⁻¹": 119}, "end": {"trapped_electrons": {"of_the_highest_filled_level": "Ga with 3 O has 29% (and gains 0.81 e), In with 5 O has 12% (and gains 0.33 e)", "closest_of_those_metals": "Ga–In at 2.80 Å, against 3.26 in the perfect film"}, "metals_about_the_emptied_site": "In2Ga"}, "end_over_the_start_eV": {"r²SCAN": -0.28, "HSE06": -0.25, "DD-PBE0": -0.25, "HISS": -0.21, "HSE06, relaxed": -0.27}, "barrier_eV": {"r²SCAN": 1.71, "HSE06": 1.81, "DD-PBE0": 1.83, "HISS": 2.0, "HSE06, relaxed": 1.81}, "barrier's_range_across_methods": {"eV": 0.29, "percent_of_their_mean": 16}, "zero-point_change_eV": -0.04, "rates": {"100 °C": {"prefactor_THz": 28.0, "log10_of_the_rate_per_second": {"HSE06": -11.0, "DD-PBE0": -11.3, "HISS": -13.6, "HSE06, relaxed": -11.0}, "range_in_decades": 2.7}, "250 °C": {"prefactor_THz": 25.0, "log10_of_the_rate_per_second": {"HSE06": -4.0, "DD-PBE0": -4.2, "HISS": -5.9, "HSE06, relaxed": -4.0}, "range_in_decades": 1.9}, "400 °C": {"prefactor_THz": 24.0, "log10_of_the_rate_per_second": {"HSE06": -0.1, "DD-PBE0": -0.3, "HISS": -1.6, "HSE06, relaxed": -0.2}, "range_in_decades": 1.5}}, "notes": ["At the saddle, in r²SCAN, the highest filled level lies over the conduction edge or within 0.3 eV of it, so in a larger cell the band may take its electrons."]}]}], "note_on_the_runs": "A run of rough relaxations has up to four, with the time of all and the steps of the longest.", "run_times": ["rough r²SCAN relaxations of a search, in our DFT code, 7 runs (179 atoms): 58 to 830 s each on 8 vCPUs (AMD EPYC).", "rough r²SCAN bands, with their saddles and descents, in our DFT code, 52 runs (179 atoms): 96 to 1,783 s each on 8 vCPUs (AMD EPYC, Intel Xeon).", "r²SCAN saddle search and single point, in our DFT code, 5 runs (179 atoms): 228 to 411 s each on 8 vCPUs (AMD EPYC).", "single points in HSE06, DD-PBE0, HISS, with the search for lower states, in our DFT code, 8 runs (179 atoms): 40 to 104 s each on one H100.", "HSE06 saddle search and single point, in our DFT code, 4 runs (179 atoms): 32 to 42 s each on one H100.", "r²SCAN relaxation and single point, in our DFT code, 4 runs (179 atoms): 241 to 379 s each on 8 vCPUs (AMD EPYC, Intel Xeon).", "HSE06 relaxation and single point, in our DFT code, 4 runs (179 atoms): 23 to 29 s each on one H100.", "the whole cell's rough r²SCAN force constants, by finite differences, in our DFT code, 6 runs (179 atoms): 198 to 254 s each on one H100."]}